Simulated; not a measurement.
{"material": "perovskite PbHfO₃, stress-free", "wanted": "its energy against competing phases", "series": ["perovskite AHfO₃, stress-free: A changes", "perovskite PbMO₃, stress-free: M changes"], "method": "Plane-wave PAW DFT in VASP 6.6.1 (a patched build, r10), at 0 K and without spin, in a neutral periodic cell, Pb₄Hf₄O₁₂. It has a cutoff of 600 eV, mostly the GW potentials, a correction for Pulay stress, and 16 k-points, moved a quarter of a step off Γ. The learned potential PET-MAD searched for distortions from 34 shaken starts, and PBEsol relaxed its lowest 2 minima and went on from the lowest. Each functional relaxed the atoms and the lattice itself, and went on downhill wherever a vibration at Γ was unstable, alone or with a strain, whose stiffness was taken from the learned potential. So only distortions with this cell's period were tried. Each other phase has its own search and relaxations, in a cell and on a k-mesh of its own. The ilmenite-type, 4H hexagonal and defect-pyrochlore cells had no test of their vibrations in DFT. HSE06's energies are for the r²SCAN+rVV10 structures, as PBEsol's on a fine k-mesh plus the hybrid's change from it on a coarse one.", "definitions": "A formula unit is that of the undoped host, PbHfO₃, with its share of any added or missing atoms. Energies have no zero-point or thermal part, and no surfaces. A cell's framework is the bonds of the cations on Hf's sites, up to 1.3 times each one's mean length. The cell counts as its phase while it keeps most of the ideal framework's bonds, gains few others, and keeps roughly its shape, so it may be tilted, distorted, or rebuilt around a dopant. Coordinations are Hoppe's effective ones.", "known_errors": ["These energies have no check against measurements for such oxides.", "In four cases, finer k-meshes moved these energies by up to 1.5 meV per formula unit (6% of that difference), and HSE06's by up to 4 meV (1% of that one).", "The learned potential slightly favours polar forms. Of the first 135 cells that were searched again from another seed, two ended lower, by 1 and 4 meV per formula unit. "], "the ilmenite-type phase's energy over the perovskite one's, in meV per formula unit": {"r²SCAN+rVV10": 329.1, "PBEsol": 242.9, "LDA": 319.4, "HSE06": 71.0, "methods_agree_on_the_sign": "yes"}, "the 4H hexagonal phase's energy over the perovskite one's, in meV per formula unit": {"r²SCAN+rVV10": 484.2, "PBEsol": 403.4, "LDA": 478.2, "HSE06": 302.6, "methods_agree_on_the_sign": "yes"}, "the defect-pyrochlore phase's energy over the perovskite one's, in meV per formula unit": {"r²SCAN+rVV10": 661.9, "PBEsol": 590.0, "LDA": 665.3, "HSE06": 416.2, "methods_agree_on_the_sign": "yes"}, "each_phase_in_r²SCAN+rVV10": {"perovskite": {"space_group": "R3c", "a_b_c_A": [4.121, 4.121, 4.121], "volume_per_formula_unit_A3": 69.99, "mean_bond_A_and_coordination": {"Pb": [2.649, 7.0], "Hf": [2.079, 5.9]}, "framework's_bonds": {"ideal": 24, "lost": 0, "new": 0}, "largest_shift_from_an_ideal_site_A": 0.44, "HSE06_gap_eV": 4.04}, "ilmenite-type": {"space_group": "R-3", "a_b_c_A": [5.509, 5.509, 18.661], "volume_per_formula_unit_A3": 81.74, "mean_bond_A_and_coordination": {"Pb": [2.291, 3.0], "Hf": [2.083, 6.0]}, "framework's_bonds": {"ideal": 12, "lost": 0, "new": 0}, "largest_shift_from_an_ideal_site_A": 0.35, "HSE06_gap_eV": 4.0}, "4H hexagonal": {"space_group": "Cc", "a_b_c_A": [6.063, 5.871, 10.101], "volume_per_formula_unit_A3": 78.65, "mean_bond_A_and_coordination": {"Pb": [2.41, 3.8], "Hf": [2.069, 5.6]}, "framework's_bonds": {"ideal": 24, "lost": 0, "new": 0}, "largest_shift_from_an_ideal_site_A": 1.24, "HSE06_gap_eV": 4.41}, "defect-pyrochlore": {"space_group": "Ima2", "a_b_c_A": [10.848, 10.848, 11.122], "volume_per_formula_unit_A3": 81.79, "mean_bond_A_and_coordination": {"Pb": [2.295, 3.0], "Hf": [2.078, 5.9]}, "framework's_bonds": {"ideal": 24, "lost": 0, "new": 0}, "largest_shift_from_an_ideal_site_A": 2.14, "HSE06_gap_eV": 3.17}}, "run_times": ["a search with the learned potential PET-MAD, 4 runs (10 to 20 atoms): 37 to 207 s each on 16 vCPUs (AMD EPYC).", "PBEsol relaxation in VASP, 10 runs (10 to 20 atoms): 86 to 426 s each on 16 vCPUs (AMD EPYC, Intel Xeon).", "PBEsol forces on displaced atoms in VASP, 2 runs (20 atoms): 1,323 to 1,369 s each on 16 vCPUs (AMD EPYC).", "r²SCAN+rVV10 relaxation in VASP, 4 runs (10 to 20 atoms): 279 to 859 s each on 16 vCPUs (AMD EPYC, Intel Xeon).", "PBEsol permittivity and Born charges by perturbation theory in VASP, 2 runs (20 atoms): 935 to 1,158 s each on 16 vCPUs (AMD EPYC, Intel Xeon).", "r²SCAN+rVV10 forces on displaced atoms in VASP, 3 runs (20 atoms): 724 to 965 s each on 16 vCPUs (AMD EPYC).", "r²SCAN+rVV10 relaxation under constant forces in VASP, 6 runs (20 atoms): 1,318 to 1,417 s each on 16 vCPUs (AMD EPYC).", "r²SCAN+rVV10 levels on a fine mesh in VASP (20 atoms): 409 s on 16 vCPUs (AMD EPYC).", "PBEsol relaxation under constant forces in VASP, 2 runs (20 atoms): 299 to 367 s each on 16 vCPUs (AMD EPYC).", "PBEsol levels on a fine mesh in VASP, 5 runs (10 to 20 atoms): 124 to 333 s each on 16 vCPUs (AMD EPYC).", "LDA relaxation in VASP, 4 runs (10 to 20 atoms): 98 to 292 s each on 16 vCPUs (AMD EPYC, Intel Xeon).", "LDA forces on displaced atoms in VASP (20 atoms): 784 s on 16 vCPUs (AMD EPYC).", "LDA permittivity and Born charges by perturbation theory in VASP (20 atoms): 1,162 s on 16 vCPUs (AMD EPYC).", "LDA relaxation under constant forces in VASP, 2 runs (20 atoms): 196 to 241 s each on 16 vCPUs (Intel Xeon).", "LDA levels on a fine mesh in VASP (20 atoms): 221 s on 16 vCPUs (AMD EPYC).", "HSE06 single point in VASP, 4 runs (10 to 20 atoms): 429 to 1,170 s each on 32 vCPUs (AMD EPYC, Intel Xeon).", "dielectric-dependent hybrid single point in VASP (20 atoms): 776 s on 32 vCPUs (AMD EPYC)."]}